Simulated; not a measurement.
{"formula": "Mo6Ni3IrN2", "space_group": "P2_1", "property": "Bader charges", "method": {"name": "r²SCAN, with Bader's analysis of the density", "program": "our DFT code", "known_error": "In our tests on over 100 crystals, our DFT code's and VASP's mean charges of an element differed by 0.01 e in the median, and by about 0.3 e at most, in perchlorates, where our DFT code's match a calculation with all the electrons."}, "notes": ["Sites are numbered by element in the order of the structure's list, and are given only where an element's atoms differ by 0.05 e or more.", "A Bader charge is not an oxidation state: in a salt it's usually smaller, and in an alloy it also counts how the atoms share the space.", "Our own script averages the atoms' charges, and gives any maximum of the density on a bond between two like atoms of a non-metal or metalloid to those atoms.", "Electrons between the atoms, as in an electride, count as an atom's unless the density has a maximum there.", "The values leave out spin–orbit coupling."], "values": {"mean_charges_e": {"Mo": 0.87, "Ni": -0.35, "Ir": -1.14, "N": -1.52}, "charges_of_unlike_sites_e": {"Mo1": 0.86, "Mo2": 0.9, "Mo3": 0.92, "Mo4": 0.83, "Mo5": 0.85, "Mo6": 0.89, "Ni1": -0.29, "Ni2": -0.41, "Ni3": -0.36}, "mean_basin_volumes_Å3": {"Mo": 12.9, "Ni": 12.0, "Ir": 17.8, "N": 8.3}}, "structure": {"cell": {"a": 6.658, "b": 6.661, "c": 6.658, "beta": 89.9}, "sites": [["Mo", "2a", 0.0499, 0, 0.453], ["Mo", "2a", 0.1277, 0.6723, 0.2], ["Mo", "2a", 0.2024, 0.4267, 0.8732], ["Mo", "2a", 0.299, 0.3238, 0.376], ["Mo", "2a", 0.3778, 0.0759, 0.6976], ["Mo", "2a", 0.4469, 0.7492, 0.95], ["Ni", "2a", 0.0683, 0.8108, 0.8064], ["Ni", "2a", 0.3169, 0.6906, 0.5649], ["Ni", "2a", 0.44, 0.9374, 0.3204], ["Ir", "2a", 0.1843, 0.0587, 0.0674], ["N", "2a", 0.1255, 0.25, 0.6254], ["N", "2a", 0.375, 0.5, 0.1239]], "relaxed_in": "r²SCAN", "starting_structure": "a guess, made by putting other elements into another crystal's structure, and relaxing or resizing it with learned potentials"}, "ground_state": {"method": "r²SCAN", "program": "our DFT code", "energy_above_hull_meV_per_atom": 1, "magnetic_order": "none"}, "run_times": {"this_property": ["Our DFT code, r²SCAN single point with Bader charges (24 atoms, 288 k-points): 85 s on 16 vCPUs (AMD EPYC)."]}}